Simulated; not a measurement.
{"formula": "MgCo4B4", "space_group": "Cmme", "property": "Bader charges", "method": {"name": "r²SCAN, with Bader's analysis of the density", "program": "our DFT code", "known_error": "In our tests on over 100 crystals, our DFT code's and VASP's mean charges of an element differed by 0.01 e in the median, and by about 0.3 e at most, in perchlorates, where our DFT code's match a calculation with all the electrons."}, "notes": ["Sites are numbered by element in the order of the structure's list, and are given only where an element's atoms differ by 0.05 e or more.", "A Bader charge is not an oxidation state: in a salt it's usually smaller, and in an alloy it also counts how the atoms share the space.", "Our own script averages the atoms' charges, and gives any maximum of the density on a bond between two like atoms of a non-metal or metalloid to those atoms.", "Electrons between the atoms, as in an electride, count as an atom's unless the density has a maximum there.", "The remaining notes are on the crystal's structure and ground state.", "r²SCAN can give a metal moments that are too large, or that the real one lacks, and can choose the wrong order."], "structure": {"cell": {"a": 9.43, "b": 9.435, "c": 3.86}, "sites": [["Mg", "4a", 0.25, 0, 0], ["Co", "8m", 0, 0.1198, 0.3624], ["Co", "8n", 0.1294, 0.25, 0.8625], ["B", "8m", 0, 0.0729, 0.8572], ["B", "8n", 0.1783, 0.25, 0.3578]], "relaxed_in": "r²SCAN", "starting_structure": "a guess, made by putting other elements into a known structure and scaling its cell"}, "values": {"mean_charges_e": {"Mg": 1.67, "Co": -0.02, "B": -0.4}, "charges_of_unlike_sites_e": {"Co1": 0.07, "Co2": -0.11, "B1": -0.47, "B2": -0.32}, "mean_basin_volumes_Å3": {"Mg": 5.8, "Co": 10.9, "B": 9.1}}, "ground_state": {"method": "r²SCAN", "program": "our DFT code", "energy_above_hull_meV_per_atom": 0, "magnetic_order": "antiferromagnetic"}, "notes_on_the_results": {"notes": ["The remaining notes are on the crystal's structure and ground state.", "The crystal's relaxation began in space group P4_2/n with 18 atoms in the primitive cell, and didn't keep that symmetry."]}, "run_times": {"this_property": ["Our DFT code, r²SCAN single point with Bader charges (36 atoms, 256 k-points, spin-polarised): 4.1 min on 16 vCPUs (Intel Xeon)."]}}